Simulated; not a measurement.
{"formula": "AgTi4(PO4)6", "space_group": "P-1", "property": "surface energy and band edges", "of": {"face": "(1 1 1)", "terminations": ["AgO (out of AgO2), with O at 0.15 Å beneath it as cut", "O (out of AgO2), with O at 0.12 Å beneath it as cut"]}, "method": {"name": "r²SCAN on a slab, with HSE06 for the band edges that are marked so", "program": "dft", "known_error": "We haven't tested such a face's values against measurement."}, "notes": ["The slab was started in the crystal's magnetic order, and no other was tried at the face.", "The surface stress is rough: in our test on one face of a metal, it went from 0.8 to 1.9 N/m with the mesh and the thickness.", "The moments are sizes, for each element's outermost atoms, however deep those lie. Each is within a sphere whose radius is about 0.4 of its atom's shortest bond, so a change in that bond at the face changes the value by that alone.", "The cut shares one plane's atoms unevenly between the two sides, and a face that ends in a whole plane can have very different values.", "The cut breaks 5.4 Ti–O (1.93 to 2.04 Å) and 4.1 Ag–O (2.26 to 2.57 Å) bonds per nm², for the two new faces together.", "The slab's two sides differ, so its energy and stress are their means, and any pair of numbers is in the order of the terminations.", "The slab's atoms weren't shaken in DFT, so any distortion that orders the orbitals at the face may have been missed. In our tests with a U on six faces whose ions have a choice of orbitals, shaking lowered two surface energies, by 12 and 23%.", "The slab is bare and stoichiometric. A learned potential (PET-OMat) chose its cut and starting positions, from which r²SCAN relaxed it, with its middle held. A reconstruction may have been missed.", "The remaining notes are on the crystal's structure and ground state.", "r²SCAN can choose the wrong magnetic order, or give one to a crystal that really has none."], "caution": "Some of these results are doubtful; see the notes after them.", "values": {"mean_surface_energy_J_per_m2": 0.65, "ionisation_energy_eV": null, "electron_affinity_eV": null, "mean_tensile_surface_stress_averaged_over_directions_N_per_m": 0.2, "outer_atoms_move_out_from_slab_middle_A": [{"Ag": -0.52, "O": 0.05}, {"O": -0.09}], "moment_within_spheres_of_topmost_atoms_μB": [{"Ag": 0.19}, {"Ag": 0.31}], "their_moment_within_spheres_in_the_crystal_μB": [{"Ag": 0.44}, {"Ag": 0.44}]}, "structure": {"cell": {"a": 8.446, "b": 8.483, "c": 8.655, "alpha": 89.54, "beta": 61.2, "gamma": 60.25}, "sites": [["Ag", "1a", 0, 0, 0], ["Ti", "2i", 0.2789, 0.3641, 0.0812], ["Ti", "2i", 0.2954, 0.8526, 0.5582], ["P", "2i", 0.2189, 0.5341, 0.7525], ["P", "2i", 0.2191, 0.7535, 0.2336], ["P", "2i", 0.4932, 0.969, 0.7554], ["O", "2i", 0.0108, 0.914, 0.2444], ["O", "2i", 0.0247, 0.5317, 0.7894], ["O", "2i", 0.1827, 0.7237, 0.721], ["O", "2i", 0.2074, 0.8168, 0.4069], ["O", "2i", 0.2242, 0.5715, 0.2345], ["O", "2i", 0.2499, 0.5148, 0.9122], ["O", "2i", 0.3359, 0.1962, 0.2228], ["O", "2i", 0.3428, 0.9156, 0.7528], ["O", "2i", 0.3469, 0.1541, 0.9102], ["O", "2i", 0.3792, 0.0079, 0.4326], ["O", "2i", 0.4108, 0.7325, 0.0594], ["O", "2i", 0.4244, 0.3687, 0.576]], "relaxed_in": "r²SCAN", "starting_structure": "a guess, made by putting other elements into another crystal's structure, and relaxing or resizing it with learned potentials", "slab": {"atoms": 105, "thickness_A": 18.2, "surface_cell": {"a": 8.5, "b": 8.71, "gamma": 89.1}}}, "ground_state": {"method": "r²SCAN", "program": "dft", "energy_above_hull_meV_per_atom": 12, "magnetic_order": "ferromagnetic", "kind_of_order_is_decided_in_this_method": false}, "notes_on_the_results": {"notes": ["Once relaxed, the slab seems to have an electric field inside, which tilts its levels from one face to the other. So its levels are unreliable, and aren't given as values.", "The surface energy isn't converged with thickness, or else the two slabs' spins or orbitals are in different states: a thinner slab gives 0.73 J/m².", "The slab has next to no gap. That may be because its faces have states of their own or charge passes between them, but also because its d or f electrons have filled other orbitals than in the crystal, so all its values are doubtful.", "The surface stress isn't converged with thickness: a thinner slab gives 0.8 N/m.", "The remaining notes are on the crystal's structure and ground state.", "The crystal's relaxation began in space group R-3 with 35 atoms in the primitive cell, and didn't keep that symmetry.", "Without a U, the gap in r²SCAN of a compound with moments on an open d shell can be several times too narrow."]}, "run_times": {"this_property": ["The learned potential PET-OMat, first guess at the structure, which DFT may not use (35 atoms): 15 s on 4 vCPUs (AMD EPYC).", "The learned potential PET-OMat, screening and relaxations of candidate slabs, 4 runs: from 3.7 min (at most 96 atoms, 1 face) to 17 min (at most 200 atoms, 9 faces) on 16 vCPUs, summing to 33 min.", "r²SCAN relaxation in a fixed cell, 9 runs (spin-polarised, cell with vacuum): from 1.8 min (70 atoms, 9 k-points, 8 steps) to 13 min (105 atoms, 25 k-points, 8 steps) on 16 vCPUs, summing to 54 min.", "r²SCAN single point, 19 runs (spin-polarised): from 24 s (35 atoms, 96 k-points) to 19 min (105 atoms, 49 k-points, cell with vacuum) on 16 vCPUs (AMD EPYC), summing to 1.9 h.", "r²SCAN single point with band energies, 4 runs (spin-polarised): from 14 s (35 atoms, 3×3×3 k-mesh, bands at 1 k-point) to 13 min (105 atoms, 49 k-points, bands at 20 k-points, cell with vacuum) on 16 vCPUs (AMD EPYC), summing to 23 min.", "HSE06 single point with band energies (35 atoms, 3×3×3 k-mesh, bands at 4 k-points, spin-polarised): 67 s on 32 vCPUs (AMD EPYC).", "HSE06 single point, 3 runs (70 atoms, 9 k-points, spin-polarised, cell with vacuum): 11 to 14 min each on 16 vCPUs, summing to 37 min.", "Together these used 69 vCPU-hours.", "These runs were for 3 cuts of its faces together."]}}